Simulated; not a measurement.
{"material": "amorphous Ta₄₀Si₃₅Al₁₉Sr₆ oxide", "family": "silicate, aluminate and oxynitride glasses", "design": {"Al": 19, "Mg": 0, "Sr": 6, "La": 0, "Y": 0, "Sc": 0, "Ta": 40, "Ti": 0, "nitrogen": 0}, "nominal_atomic_percent": {"Ta": 13.14, "Si": 11.49, "Al": 6.24, "Sr": 1.97, "O": 67.16}, "method": "One small cell of this glass, which a learned potential quenched from the melt. r²SCAN in the DFT code relaxed the atoms without spin, in a cell whose volume the potential had set, and HSE06 was run on the result. A gap lies between a cell's highest filled and lowest empty levels at Γ, so tail and defect states count. The formation energy is from the elements' crystals and O₂ and N₂ molecules, with no correction. The quench is many orders of magnitude faster than any real melt's, and the glass has no hydrogen or pores, so a deposited film may be denser or lighter. This composition may crystallise or unmix when it is really melted.", "check_against_measurements": "None of these values has been checked against measurements.", "atoms_in_the_cell": {"Al": 5, "O": 55, "Si": 9, "Sr": 2, "Ta": 11}, "shows_crystalline_order": false, "formation_energy_ev_per_atom": -2.996, "r2scan_gap_ev": 4.289, "hse06_gap_ev": 5.42, "relaxation": {"converged": true, "steps": 9, "energy_change_ev": -0.282, "largest_force_left_ev_per_angstrom": 0.061}, "structure_from_the_learned_potential": {"cubic_cell_side_angstrom": 10.776, "positions_angstrom": {"Al": [[10.598, 10.607, 4.776], [6.573, 7.256, 6.63], [6.919, 1.222, 8.471], [1.272, 3.632, 9.297], [5.517, 10.204, 6.214]], "O": [[5.223, 1.403, 9.137], [1.934, 9.731, 10.622], [10.054, 0.229, 3.179], [6.236, 5.526, 6.96], [4.003, 5.557, 5.743], [3.84, 0.522, 0.357], [8.246, 5.28, 2.86], [7.533, 7.593, 5.259], [7.35, 7.659, 8.159], [8.292, 0.297, 1.167], [7.702, 2.426, 9.63], [3.09, 8.139, 4.415], [9.855, 6.885, 4.341], [2.99, 2.549, 9.476], [3.088, 7.681, 7.915], [1.43, 2.852, 7.626], [6.476, 10.266, 7.753], [0.607, 8.763, 8.643], [8.006, 1.868, 3.397], [7.378, 2.074, 6.957], [0.282, 4.449, 5.468], [0.136, 4.58, 2.645], [1.512, 5.368, 8.888], [0.795, 2.397, 3.788], [6.342, 0.518, 4.954], [4.451, 3.433, 7.352], [8.41, 8.67, 2.994], [4.222, 0.375, 6.89], [6.209, 9.374, 10.459], [1.563, 1.19, 1.421], [9.928, 6.381, 7.956], [8.577, 8.617, 0.016], [1.513, 10.21, 4.668], [9.811, 2.21, 1.34], [5.469, 4.539, 2.424], [4.836, 2.914, 0.615], [10.264, 3.075, 9.405], [1.421, 6.873, 6.187], [10.454, 1.213, 5.904], [8.597, 3.88, 5.116], [10.712, 0.383, 9.784], [6.439, 7.467, 1.69], [1.32, 3.754, 0.294], [2.703, 2.17, 5.67], [4.202, 10.426, 4.292], [5.151, 8.374, 6.319], [8.348, 0.186, 9.095], [5.101, 1.904, 3.035], [3.019, 3.458, 2.479], [5.817, 3.598, 5.154], [2.74, 9.747, 2.296], [2.183, 0.226, 8.366], [7.369, 5.201, 0.03], [9.566, 9.327, 5.311], [6.081, 10.255, 2.433]], "Si": [[5.119, 4.503, 6.34], [5.439, 0.42, 3.555], [1.094, 10.188, 9.259], [2.462, 10.707, 1.041], [4.58, 3.201, 2.193], [9.05, 1.135, 2.375], [8.826, 8.165, 4.518], [2.788, 9.661, 3.916], [4.239, 1.899, 10.319]], "Sr": [[4.181, 9.603, 9.037], [8.225, 4.745, 8.593]], "Ta": [[0.858, 2.647, 5.676], [9.813, 5.049, 4.071], [1.212, 3.033, 1.975], [6.855, 5.627, 1.693], [7.326, 2.485, 5.143], [3.282, 7.261, 6.086], [9.344, 1.67, 10.215], [3.255, 1.872, 7.491], [7.609, 9.18, 9.235], [0.87, 6.906, 8.02], [7.386, 9.183, 1.5]]}}, "structure_relaxed_by_dft": {"cubic_cell_side_angstrom": 10.776, "positions_angstrom": {"Al": [[10.569, 10.627, 4.778], [6.603, 7.239, 6.632], [6.928, 1.219, 8.471], [1.279, 3.636, 9.289], [5.539, 10.182, 6.243]], "O": [[5.213, 1.403, 9.119], [1.931, 9.731, 10.61], [10.003, 0.26, 3.199], [6.241, 5.5, 6.976], [4.015, 5.545, 5.74], [3.833, 0.534, 0.349], [8.276, 5.289, 2.883], [7.622, 7.48, 5.27], [7.276, 7.69, 8.199], [8.294, 0.287, 1.18], [7.703, 2.419, 9.648], [3.067, 8.196, 4.44], [9.973, 6.921, 4.288], [2.984, 2.551, 9.474], [3.105, 7.71, 7.855], [1.447, 2.871, 7.622], [6.515, 10.273, 7.754], [0.572, 8.76, 8.644], [7.976, 1.925, 3.377], [7.36, 2.096, 6.955], [0.245, 4.414, 5.483], [0.16, 4.598, 2.693], [1.439, 5.39, 8.867], [0.843, 2.406, 3.816], [6.34, 0.509, 4.965], [4.439, 3.393, 7.305], [8.425, 8.665, 3.012], [4.218, 0.3, 6.924], [6.253, 9.441, 10.458], [1.566, 1.209, 1.415], [9.868, 6.399, 7.838], [8.604, 8.641, 0.012], [1.483, 10.252, 4.65], [9.806, 2.239, 1.349], [5.449, 4.542, 2.437], [4.859, 2.928, 0.586], [10.25, 3.078, 9.392], [1.432, 6.823, 6.185], [10.376, 1.248, 5.89], [8.568, 3.909, 5.125], [10.731, 0.401, 9.838], [6.484, 7.462, 1.631], [1.293, 3.761, 0.292], [2.682, 2.027, 5.7], [4.155, 10.485, 4.273], [5.203, 8.357, 6.264], [8.383, 0.207, 9.093], [5.104, 1.89, 3.001], [3.024, 3.434, 2.452], [5.827, 3.611, 5.134], [2.724, 9.752, 2.281], [2.145, 0.209, 8.338], [7.368, 5.165, 0.108], [9.57, 9.319, 5.336], [6.092, 10.217, 2.474]], "Si": [[5.121, 4.492, 6.342], [5.434, 0.413, 3.567], [1.076, 10.181, 9.259], [2.448, 10.717, 1.025], [4.591, 3.193, 2.164], [9.02, 1.162, 2.375], [8.879, 8.14, 4.528], [2.758, 9.703, 3.906], [4.236, 1.906, 10.306]], "Sr": [[4.18, 9.559, 9.054], [8.236, 4.724, 8.659]], "Ta": [[0.847, 2.61, 5.679], [9.847, 5.078, 4.092], [1.213, 3.04, 1.97], [6.866, 5.619, 1.743], [7.348, 2.514, 5.148], [3.28, 7.257, 6.072], [9.354, 1.677, 10.229], [3.243, 1.82, 7.5], [7.641, 9.199, 9.247], [0.796, 6.899, 7.992], [7.42, 9.18, 1.511]]}}, "run_times": ["a learned potential's quench at 7 K/ps in LAMMPS, 4 melts to a run, 4 runs (402 atoms): 2,476 to 3,783 s each on 4 vCPUs (AMD EPYC).", "a learned potential's quench of 6 small cells in LAMMPS (82 atoms): 303 s on 4 vCPUs (AMD EPYC).", "r²SCAN relaxation, 6 runs (79 to 82 atoms): 48 to 111 s each on 16 vCPUs (Intel Xeon).", "r²SCAN single point, 6 runs (79 to 82 atoms): 7 to 14 s each on 16 vCPUs (Intel Xeon).", "HSE06 single point, 6 runs (79 to 82 atoms): 22 to 62 s each on 16 vCPUs (Intel Xeon)."]}